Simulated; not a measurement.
{"property": "nucleation of a metal on a surface: a small cluster", "metal": "Ir", "atoms": 3, "substrate": "monolayer 1T-SnS₂", "series": ["Ir clusters on monolayer 1T-SnS₂, by the number of atoms", "Clusters of 3 atoms on monolayer 1T-SnS₂, by the metal", "Clusters of 3 Ir atoms, by the substrate"], "slab": "It's one free-standing layer. Its cell has 48 atoms.", "method": "Plane-wave PAW DFT, with a dipole correction, a 2×2 k-mesh and 0.03 eV of Gaussian smearing, from which the energies are extrapolated to none. r²SCAN+rVV10 (cutoff 570 eV) chose the structures. PBEsol (420 eV) and rev-vdW-DF2 (420 eV) relaxed those again wherever they give a value, with no wider search. Each of these has its own lattice constant. In the DFT code each final energy had a search for lower electronic states with collinear spins, which doesn't try every magnetic order. There is no spin–orbit, zero-point or thermal term, and no vibrations were calculated. The free atom is in each method's lowest state, which needn't be the real atom's.", "search": "The learned potentials PET-MAD-S v1.6.0 and PET-OMat-S v1.0.0 (with D3) and a third one relaxed 530 random, grown and altered starts, and any that split or came within 4.3 Å of its periodic image was dropped. r²SCAN+rVV10 at 450 eV on a 1×1 k-mesh shifted off Γ began to relax 7 of their low structures, and went on with 2, of which 1 had the full settings. A potential also chose some of the relaxations' steps, but every structure here ends on DFT's own forces (at most 0.06 eV/Å, or 0.08 in the other relaxed methods).", "definitions": "On the learned potentials most of this metal's clusters break bonds of this surface, so flat and heaped ones aren't compared. The energies are of the lowest structure that was met by relaxing clusters onto the surface, and include any reaction, so the binding against free atoms is only a lower bound. A positive binding is a gain.", "known_errors": "This method missed our own marks against measurements. In r²SCAN+rVV10, dimers' binding on metals had a median error of 47% (0.09 eV; always guessing the measured median gives 34%), too strong in 6 of 14, with the right sign in 10 of 11 changes over 0.1 eV. Lone atoms' binding, nearly all on metals, had a median error of 26% (0.53 eV; always guessing the measured median gives 15%), too strong in 21 of 26, with the right sign in 48 of 62 changes over 0.1 eV. Whether the flat cluster of six is the lower gave the observed wetting in 50 of 59 pairs, and wrongly said 'wets' in 9 and 'does not wet' in 0, while guessing that metals alone are wetted gets 50. No nitride, silica or passivated face was among these. A search of twice the effort from another seed, on 5 random pairs of this sort, ended over 0.1 eV lower for 3 of 10 structures and as much higher for 1 (by at most 0.6 eV, or 4% of that one's binding against free atoms).", "doubts": ["Some of these results are doubtful; see the notes after them."], "energies_eV": {"binding per atom, against lone adatoms": {"r²SCAN+rVV10": 0.89, "PBEsol": 0.85, "rev-vdW-DF2": 0.77}, "energy per atom over the bulk metal": {"r²SCAN+rVV10": 1.01, "PBEsol": 0.76, "rev-vdW-DF2": 0.77}, "binding per atom, against free atoms": {"r²SCAN+rVV10": 6.56, "PBEsol": 7.62, "rev-vdW-DF2": 6.94}}, "agreement_on_the_sign": {"binding per atom, against lone adatoms": "all 3 methods agree"}, "structures_in_r²SCAN+rVV10": {"surface_cell_ang": [[14.62, 0.0], [7.31, 12.66]], "lowest": {"shape": "planar", "distances_between_neighbours_ang": [2.8, 2.9, 2.91], "each_atom's_nearest_in_the_slab_ang": ["S 2.20, S 2.31, S 2.31, Sn 2.52", "S 2.25, S 2.28, S 2.36, Sn 2.53", "S 2.25, S 2.28, S 2.36, Sn 2.53"], "heights_over_the_clean_slab's_highest_atom_but_H_ang": [-0.03, 0.09, 0.09], "slab_bonds_parted": {"S–Sn": 3}, "largest_move_of_a_slab_atom_but_H_ang": 1.55, "bader_charge_e": 0.15, "atoms'_Hirshfeld_moments_muB": [0.1, 0.2, 0.2], "moment_of_the_cell_muB": 1.0, "highest_filled_and_lowest_empty_level_on_the_mesh_from_the_vacuum_eV": [-5.54, -5.28], "binding_within_the_cluster_lifted_off_and_frozen_eV": 5.54, "binding_of_that_frozen_cluster_to_the_slab_eV": 14.15, "distance_to_its_periodic_image_ang": 11.7, "atoms_from_its_middle_ang": ["Ir -1.47 -0.85 -0.08", "Ir 1.44 -0.79 0.04", "Ir 0.03 1.64 0.04"], "nearest_slab_atoms_ang": ["S -0.13 -0.08 1.49", "S 3.57 0.02 -0.05", "S 1.80 3.08 -0.04", "S -3.63 -0.03 -0.02", "S -1.84 -3.13 -0.01", "S -1.83 3.09 0.06", "S 1.76 -3.13 0.06", "Sn -1.83 -1.05 -2.57", "Sn 1.74 -1.04 -2.46", "Sn -0.03 2.03 -2.46"]}}, "lone_adatom": {"binding_against_the_free_atom_eV": {"r²SCAN+rVV10": 5.68, "PBEsol": 6.77, "rev-vdW-DF2": 6.17}, "in_r²SCAN+rVV10": {"each_atom's_nearest_in_the_slab_ang": ["S 2.25, S 2.25, S 2.27, Sn 2.48"], "heights_over_the_clean_slab's_highest_atom_but_H_ang": [0.09], "largest_move_of_a_slab_atom_but_H_ang": 0.92, "bader_charge_e": 0.07, "atoms'_Hirshfeld_moments_muB": [0.4], "moment_of_the_cell_muB": 1.0, "highest_filled_and_lowest_empty_level_on_the_mesh_from_the_vacuum_eV": [-5.74, -5.29]}}, "free_atom's_unpaired_electrons": {"r²SCAN+rVV10": 3.0, "PBEsol": 3.0, "rev-vdW-DF2": 3.0, "HSE06+D3(BJ)": 3.0}, "bulk_metal_cohesive_energy_eV": {"r²SCAN+rVV10": 7.58, "PBEsol": 8.38, "rev-vdW-DF2": 7.71}, "clean_slab_in_r²SCAN+rVV10": {"band_edges_from_the_vacuum_on_a_3x3_mesh_through_Gamma_eV": [-7.12, -5.16]}, "other_runs": "Those of the lone adatom, the clean slab and the other references are in this pair's record of two atoms, and each smaller cluster's in its own.", "notes_on_the_results": {"doubts": ["On the learned potentials, bonds of the slab parted under 71% of the clusters of four that were let down on it. Such structures are many, so a lower one may well have been missed, for the lone adatom too.", "The program questioned the state or energy of the lowest cluster in r²SCAN+rVV10 (unconfirmed_state)."]}, "run_times": ["relaxations with a learned potential, and not DFT, 2 runs (51 atoms): 9 to 12 s each on one shared H100.", "search for a cluster's structures on the learned potential PET-MAD-S v1.6.0 (51 atoms): 476 s on 8 vCPUs (AMD EPYC).", "search for a cluster's structures on the learned potential PET-OMat-S v1.0.0 (51 atoms): 302 s on 8 vCPUs (AMD EPYC).", "r²SCAN+rVV10 points of a first look at a cluster, in the DFT code, 3 runs (51 atoms): 109 to 248 s each on 8 vCPUs (AMD EPYC, Intel Xeon).", "r²SCAN+rVV10 points of a first look at a cluster (first steps chosen on PET-MAD-S v1.6.0, corrected to them), in the DFT code, 2 runs (51 atoms): 118 to 406 s each on 8 vCPUs (AMD EPYC, Intel Xeon).", "r²SCAN+rVV10 points of a first look at a cluster (first steps chosen on PET-OMat-S v1.0.0, corrected to them), in the DFT code, 2 runs (51 atoms): 331 to 370 s each on 8 vCPUs (Intel Xeon).", "r²SCAN+rVV10 points that relax a cluster (first steps chosen on PET-OMat-S v1.0.0, corrected to them), in the DFT code, 2 runs (51 atoms): 99 to 114 s each on 8 vCPUs (AMD EPYC, Intel Xeon).", "r²SCAN+rVV10 points that relax a cluster, with the search for lower states (first steps chosen on PET-OMat-S v1.0.0, corrected to them), in the DFT code (51 atoms): 473 s on 16 vCPUs (AMD EPYC).", "PBEsol points that relax a cluster, with the search for lower states (first steps chosen on PET-OMat-S v1.0.0, corrected to them), in the DFT code (51 atoms): 206 s on 16 vCPUs (AMD EPYC).", "rev-vdW-DF2 points that relax a cluster, with the search for lower states (first steps chosen on PET-OMat-S v1.0.0, corrected to them), in the DFT code (51 atoms): 615 s on 16 vCPUs (AMD EPYC 9755).", "r²SCAN+rVV10 single points of a cluster lifted off its slab, with the search for lower states, in the DFT code (3 atoms): 374 s on 8 vCPUs (AMD EPYC)."]}